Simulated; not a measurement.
{"series": "Adsorption of the methylchlorosilanes on bare rutile SnO₂(110)", "what_changes": "the number of Cl", "about": "These values are gathered from the members' own records, and the series may have further members that aren't given here. A pair of members is compared in the methods that have both. The methods disagree on it if two put it in opposite orders, each by more than any stated margin, and it's otherwise too close to tell if one is within that margin. Signs are counted likewise. A percentage is null where the mean size is within the margin. Agreement between methods doesn't show that they're right.", "quantities": [{"quantity": "adsorption energy, in eV", "methods_and_checks": ["Plane-wave PAW DFT, with one adsorbate in a periodic slab's cell. A learned potential proposed the poses, r²SCAN+rVV10 relaxed the best, and the other functionals took its lowest structure, which they relaxed again on metals and left as it was elsewhere, so another form may be lower in them. Each value is for the lowest structure found in which the adsorbate stays whole, counted from the clean slab and the free adsorbate, and is negative for binding. A member that reacted in every start, or in effect in its lowest structure, is missing. Reactions weren't searched for and no barrier was calculated, so a member with no remark on a lower product may be only metastable too. Members can also differ in their cell, as each one's coverage shows, and unlike surfaces in their slab's thickness and in how fully they're ended."], "members": [{"member": "SiMe4", "note": "0.8 per nm²; C partly bonded to the surface's Sn at 2.83 Å; its class is unchecked against measurements; its own record has a doubt", "r²SCAN+rVV10": -1.17, "rev-vdW-DF2": -0.9, "RPBE-D3": -0.81, "HSE06-D3": -1.25, "ωB97M-V": -1.24}, {"member": "SiMe3Cl", "note": "0.8 per nm²; Cl bonded to the surface's Sn at 2.69 Å; the search also met a lower product of a reaction, at -2.69 eV in r²SCAN+rVV10; its class is unchecked against measurements", "r²SCAN+rVV10": -1.3, "rev-vdW-DF2": -1.05, "RPBE-D3": -0.92, "HSE06-D3": -1.4, "ωB97M-V": -1.4}, {"member": "SiCl4", "note": "0.8 per nm²; Cl partly bonded to the surface's Sn at 2.91 Å; the search also met a lower product of a reaction, at -2.90 eV in r²SCAN+rVV10; its class is unchecked against measurements", "r²SCAN+rVV10": -0.92, "rev-vdW-DF2": -0.7, "RPBE-D3": -0.58, "HSE06-D3": -1.03, "ωB97M-V": -1.01}], "agreement": {"margin": 0.05, "all methods": {"on_each_member's_sign": {"agree": 3, "disagree": 0}, "on_each_pair's_order": {"agree": 3, "disagree": 0}}, "rev-vdW-DF2 against r²SCAN+rVV10": {"on_each_member's_sign": {"agree": 3, "disagree": 0}, "on_each_pair's_order": {"agree": 3, "disagree": 0}, "mean_difference": 0.247, "mean_absolute_difference_as_percent_of_the_mean_size": 21.8, "mean_absolute_difference_in_changes_between_members_as_percent_of_their_mean_size": 13.2}, "RPBE-D3 against r²SCAN+rVV10": {"on_each_member's_sign": {"agree": 3, "disagree": 0}, "on_each_pair's_order": {"agree": 3, "disagree": 0}, "mean_difference": 0.36, "mean_absolute_difference_as_percent_of_the_mean_size": 31.9, "mean_absolute_difference_in_changes_between_members_as_percent_of_their_mean_size": 10.5}, "HSE06-D3 against r²SCAN+rVV10": {"on_each_member's_sign": {"agree": 3, "disagree": 0}, "on_each_pair's_order": {"agree": 3, "disagree": 0}, "mean_difference": -0.0967, "mean_absolute_difference_as_percent_of_the_mean_size": 8.6, "mean_absolute_difference_in_changes_between_members_as_percent_of_their_mean_size": 7.9}, "ωB97M-V against r²SCAN+rVV10": {"on_each_member's_sign": {"agree": 3, "disagree": 0}, "on_each_pair's_order": {"agree": 3, "disagree": 0}, "mean_difference": -0.0867, "mean_absolute_difference_as_percent_of_the_mean_size": 7.7, "mean_absolute_difference_in_changes_between_members_as_percent_of_their_mean_size": 7.9}}}]}